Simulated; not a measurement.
{"subject": "a clean grain boundary", "material": "NiAl (CsCl type)", "boundary": "Σ57 (227)[1-10] symmetric tilt boundary", "method": "Plane-wave PAW DFT in our DFT code, at 0 K, without vibrations or spin–orbit coupling. The cell is a periodic bicrystal of 132 atoms, with two equivalent boundaries about 13 Å apart. r²SCAN relaxed its atoms (to 0.01 eV/Å, from a shaken start in place of the program's test for saddles) and its third vector, with the other two held at r²SCAN's bulk lattice. The boundary's energy is the bicrystal's excess over the perfect crystal, on the same k-points in the plane. The work of separation is the energy to part one boundary into two faces in 2 times its repeat, so it has no plastic work and no larger reconstruction. The faces are as the cut leaves them, and may keep part of the boundary. They may also be rough, or rebuild within that repeat as they relax. r²SCAN relaxed the faces on a coarser mesh, and their energy is on one as fine as the bicrystal's. Wherever its k-points in the plane aren't the bicrystal's, the work counts from a further single point of the bicrystal on them. The values in PBEsol and RPBE are single points on r²SCAN's structures, scaled evenly to each method's own bulk volume. The bicrystal's mesh has 64 k-points, a Gaussian smearing of 0.15 eV is extrapolated to none, and the smooth cutoff's middle is 480 eV in r²SCAN, 450 eV in PBEsol and 450 eV in RPBE. The search for lower electronic states was on for these energies.", "search": "Potentials only proposed the structures. 481 trials, many with annealing, varied the grains' slide and the boundary's number of atoms, in one coincidence cell alone, at the crystal's own composition. Most ran on the learned potential NEP89, and the learned potential PET-MAD ranked the best. The first two searches, which were independent, ended on the same energy. r²SCAN relaxed 3 candidates, and this is the lowest that ended soundly, or the simplest within 0.003 J/m² plus 0.7% of it. The cut is the weakest that the potential found in 821 trials, in the boundary's own repeat and a larger one. It tried flat and wavy cuts, and others from annealing which side each atom goes to, on a fitted count of broken bonds.", "lab_check": "Our energies of conducting compounds' boundaries have no lab check, as we found no usable measurement.", "our_tests": "These are of samples from all our crystals. Of 62 boundaries searched again, about three times as long and from other seeds, 4 fell by 3 to 5% in energy and no other by over 1%. In 30, grains 1.7 times as thick changed the energy by 1.3% on average (at most 6.5%), and the excess volume by 0.03 Å (10% of its mean). Relaxing 13 again, with no symmetry and the program's own tolerances and test for saddles, left 12 within 0.5%, while one grain of the other transformed. On six, VASP's r²SCAN was within 3% of our DFT code's in the work of separation, and in the energy within 4%, or 0.003 J/m² for a twin of 0.02.", "doubts": ["Its work of separation is an upper bound, as a larger repeat or a further search may find a weaker cut."], "geometry": {"relation": "The upper grain is the lower one turned by 180° about the boundary's normal.", "disorientation_deg": 44, "lower_grain's_directions": {"x": "[1-10]", "y": "[77-4]"}, "r²SCAN_lattice_constants_A": [2.864, 2.864, 2.864], "in_series": ["symmetric tilt about [1-10], at 44° (the tilt angle, which is 0° on (001))"]}, "boundary_energy_J_m2": {"r²SCAN": 1.239, "PBEsol": 1.168, "RPBE": 1.026}, "work_of_separation_J_m2": {"r²SCAN": 3.46, "PBEsol": 3.59, "RPBE": 2.82}, "agreement": "The methods agree on the sign of the boundary's energy, and span 17% of r²SCAN's value. The methods agree on the sign of the work of separation, and span 22% of r²SCAN's value.", "r²SCAN_plain_faces": {"about": "r²SCAN relaxed the perfect crystal's slab, 14 Å thick or more and in its smallest repeat, at the flat cut on this plane that the potential found weakest. Where the grains' planes differ, it's the mean of their two slabs. The work to those faces is the work of that cleaving less the boundary's energy.", "work_of_cleaving_the_perfect_crystal_J_m2": 4.81, "work_of_separation_to_those_faces_J_m2": 3.57}, "r²SCAN_form": {"about": "A bond joins unlike atoms within 3.1 Å, so any between like atoms go uncounted. An atom is disturbed if its nearest shells, of twelve or more atoms, lie, as a root mean square, over a tenth of the shortest bond from their places in either grain. A hole's radius is the distance from its middle to the nearest nucleus. Counts are for one boundary.", "excess_volume_A3_per_A2": 0.34, "repeat_in_coincidence_cells": 1, "repeat's_area_A2": 61.9, "the_boundary's_plane_is": "no mirror or glide plane", "disturbed_atoms_per_nm2": 43.6, "net_bonds_missing_per_nm2": 8.1, "bonds_cut_in_separation_per_nm2": 38.0, "shortest_distances_A": {"bicrystal": {"Al–Al": 2.57, "Al–Ni": 2.28, "Ni–Ni": 2.42}, "bulk": {"Al–Al": 2.86, "Al–Ni": 2.48, "Ni–Ni": 2.86}}, "roomiest_hole's_radius_A": {"bicrystal": 2.04, "bulk": 1.6}}, "r²SCAN_sites": {"about": "The 12 most disturbed of the boundary's unlike sites, and then the bulk's.", "columns": ["element", "height_over_the_boundary_A", "in_each_repeat", "bonds", "shortest_bond_A", "mean_bond_A", "voronoi_volume_A3"], "rows": [["Al", -0.43, 1, 7, 2.28, 2.39, 11.0], ["Ni", -0.51, 1, 8, 2.42, 2.53, 12.3], ["Ni", -0.44, 1, 7, 2.32, 2.41, 11.2], ["Al", -0.38, 1, 7, 2.41, 2.44, 12.2], ["Ni", 0.94, 1, 7, 2.34, 2.45, 11.9], ["Al", -0.54, 1, 9, 2.48, 2.73, 15.0], ["Al", -0.53, 1, 9, 2.38, 2.72, 14.3], ["Al", 0.86, 1, 7, 2.4, 2.46, 12.2], ["Ni", 0.82, 1, 7, 2.28, 2.42, 11.1], ["Al", 0.9, 1, 7, 2.41, 2.5, 12.9], ["Ni", -0.84, 1, 8, 2.49, 2.64, 14.0], ["Al", 1.26, 1, 8, 2.4, 2.65, 14.1], ["Ni", "bulk", null, 8, 2.48, 2.48, 11.7], ["Al", "bulk", null, 8, 2.48, 2.48, 11.7]]}, "r²SCAN_other_forms": [{"repeat_in_coincidence_cells": 1, "boundary_energy_J_m2": 1.264, "excess_volume_A3_per_A2": 0.36}, {"repeat_in_coincidence_cells": 1, "boundary_energy_J_m2": 1.305, "excess_volume_A3_per_A2": 0.31}], "r²SCAN_structure": {"about": "The relaxed bicrystal, in Cartesian Å. One boundary lies at z = 12.85, and the other at about 0.", "cell": [[4.05, 0.0, 0.0], [-2.025, 15.288, 0.0], [0.0, 0.0, 25.705]], "atoms": ["Ni 2.02 13.41 0.82", "Al 2.02 2.40 0.86", "Al 2.02 10.93 0.90", "Ni 0.00 6.76 0.94", "Al 0.00 4.31 1.26", "Ni 0.00 15.22 1.38", "Ni 2.02 8.43 1.47", "Al 0.00 12.61 1.90", "Ni 0.00 10.08 1.91", "Ni 0.00 1.77 2.02", "Al 2.02 6.05 2.19", "Al 2.02 14.72 2.69", "Ni 2.02 3.70 2.87", "Al 0.00 7.94 2.96", "Ni 2.02 12.26 3.17", "Al 2.02 1.28 3.40", "Ni 0.00 5.54 3.47", "Al 2.02 9.80 3.54", "Ni 0.00 14.09 3.95", "Al 0.00 3.15 4.12", "Ni 2.02 7.42 4.30", "Al 0.00 11.61 4.40", "Ni 0.00 0.72 4.70", "Al 2.02 5.03 4.91", "Ni 0.00 9.24 5.02", "Al 2.02 13.55 5.24", "Ni 2.02 2.61 5.47", "Al 0.00 6.86 5.64", "Ni 2.02 11.11 5.67", "Al 2.02 0.16 5.98", "Ni 0.00 4.49 6.27", "Al 2.02 8.74 6.37", "Ni 0.00 12.99 6.50", "Al 0.00 2.07 6.76", "Ni 2.02 6.36 7.02", "Al 0.00 10.58 7.08", "Ni 2.02 14.90 7.29", "Al 2.02 3.97 7.58", "Ni 0.00 8.20 7.76", "Al 2.02 12.45 7.83", "Ni 2.02 1.50 8.02", "Al 0.00 5.81 8.38", "Ni 2.02 10.04 8.47", "Al 0.00 14.31 8.54", "Ni 0.00 3.40 8.86", "Ni 0.00 11.90 9.12", "Al 2.02 7.69 9.14", "Al 0.00 0.95 9.33", "Ni 2.02 5.37 9.85", "Al 0.00 9.54 9.86", "Ni 2.02 13.84 9.96", "Al 2.02 2.88 10.09", "Ni 0.00 7.13 10.47", "Ni 2.02 0.36 10.50", "Al 2.02 11.36 10.50", "Al 0.00 4.73 11.02", "Al 0.00 13.29 11.14", "Ni 2.02 9.00 11.23", "Ni 0.00 2.32 11.30", "Ni 0.00 10.93 12.01", "Al 2.02 6.49 12.32", "Al 2.02 15.06 12.33", "Ni 2.02 4.01 12.34", "Ni 2.02 12.68 12.41", "Al 2.02 1.59 12.42", "Al 0.00 8.48 12.47", "Ni 0.00 1.88 13.67", "Al 0.00 12.89 13.71", "Al 0.00 4.36 13.76", "Ni 2.02 8.53 13.79", "Al 2.02 10.98 14.11", "Ni 2.02 0.07 14.23", "Ni 0.00 6.86 14.33", "Al 2.02 2.68 14.75", "Ni 2.02 5.20 14.76", "Ni 2.02 13.52 14.87", "Al 0.00 9.23 15.05", "Al 0.00 0.57 15.54", "Ni 0.00 11.59 15.73", "Al 2.02 7.35 15.81", "Ni 0.00 3.03 16.02", "Al 0.00 14.01 16.25", "Ni 2.02 9.75 16.33", "Al 0.00 5.48 16.39", "Ni 2.02 1.20 16.80", "Al 2.02 12.14 16.97", "Ni 0.00 7.87 17.15", "Al 2.02 3.68 17.25", "Ni 2.02 14.56 17.55", "Al 0.00 10.26 17.77", "Ni 2.02 6.05 17.87", "Al 0.00 1.74 18.09", "Ni 0.00 12.68 18.33", "Al 2.02 8.43 18.49", "Ni 0.00 4.18 18.52", "Al 0.00 15.13 18.83", "Ni 2.02 10.80 19.13", "Al 0.00 6.55 19.23", "Ni 2.02 2.30 19.35", "Al 2.02 13.22 19.61", "Ni 0.00 8.93 19.87", "Al 2.02 4.71 19.93", "Ni 0.00 0.39 20.14", "Al 0.00 11.32 20.43", "Ni 2.02 7.09 20.61", "Al 0.00 2.84 20.68", "Ni 0.00 13.79 20.87", "Al 2.02 9.48 21.23", "Ni 0.00 5.25 21.32", "Al 2.02 0.98 21.39", "Ni 2.02 11.89 21.71", "Ni 2.02 3.38 21.97", "Al 0.00 7.60 21.99", "Al 2.02 14.34 22.19", "Ni 0.00 9.92 22.70", "Al 2.02 5.74 22.71", "Ni 0.00 1.45 22.81", "Al 0.00 12.41 22.94", "Ni 2.02 8.15 23.32", "Ni 0.00 14.93 23.35", "Al 0.00 3.93 23.35", "Al 2.02 10.56 23.87", "Al 2.02 2.00 23.99", "Ni 0.00 6.29 24.08", "Ni 2.02 12.97 24.15", "Ni 2.02 4.36 24.86", "Al 0.00 8.80 25.17", "Al 0.00 0.23 25.18", "Ni 0.00 11.28 25.19", "Ni 0.00 2.61 25.26", "Al 0.00 13.70 25.28", "Al 2.02 6.81 25.32"]}, "run_times": ["search for the boundary's low forms, on the learned potential NEP89 (in LAMMPS) and the learned potential PET-MAD, 2 runs: 626 to 630 s each on 16 vCPUs (AMD EPYC).", "r²SCAN relaxation of the bulk, in our DFT code (2 atoms): 13 s on 16 vCPUs (AMD EPYC).", "r²SCAN relaxation of one form of the boundary, with single points of it and of the perfect crystal, in our DFT code, 3 runs (132 to 136 atoms): 222 to 351 s each on 32 vCPUs (AMD EPYC).", "r²SCAN single points of the bicrystal and the perfect crystal, in our DFT code, 3 runs (132 to 136 atoms): 1,352 to 3,651 s each on 32 vCPUs (AMD EPYC, Intel Xeon).", "search for the weakest cut, on the learned potential PET-MAD, 2 runs (132 to 264 atoms): 127 to 222 s each on 16 vCPUs (AMD EPYC).", "r²SCAN relaxation and single point of the cleaved cell, in our DFT code, 2 runs (132 atoms): 1,197 to 1,275 s each on 32 vCPUs (Intel Xeon).", "search for the weakest cut, by annealing on broken bonds and then on the learned potential PET-MAD, 2 runs (132 to 264 atoms): 254 to 432 s each on 16 vCPUs (AMD EPYC).", "r²SCAN relaxation and single point of the cleaved cell, in our DFT code, 2 runs (74 to 264 atoms): 48 to 123 s each on one H100.", "r²SCAN single point of the bicrystal, on the k-points of its wider cleaved cell, in our DFT code (132 atoms): 90 s on one H100.", "PBEsol relaxation of the bulk, in our DFT code (2 atoms): 12 s on 16 vCPUs (AMD EPYC).", "PBEsol single points of the bicrystal and the perfect crystal, in our DFT code (68 atoms): 657 s on 32 vCPUs (Intel Xeon).", "PBEsol single point of the cleaved cell, in our DFT code (264 atoms): 63 s on one H100.", "PBEsol single point of the bicrystal, on the k-points of its wider cleaved cell, in our DFT code (132 atoms): 42 s on one H100.", "RPBE relaxation of the bulk, in our DFT code (2 atoms): 17 s on 16 vCPUs (AMD EPYC).", "RPBE single points of the bicrystal and the perfect crystal, in our DFT code (68 atoms): 488 s on 32 vCPUs (AMD EPYC).", "RPBE single point of the cleaved cell, in our DFT code (264 atoms): 46 s on one H100.", "RPBE single point of the bicrystal, on the k-points of its wider cleaved cell, in our DFT code (132 atoms): 63 s on one H100.", "search for the perfect crystal's weakest flat cut, on the learned potential PET-MAD (74 atoms): 20 s on 8 vCPUs (AMD EPYC)."]}